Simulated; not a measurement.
{"property": "ideal tensile strength", "host": "TiN", "host_structure": "rock-salt", "load": "tension along [1 0 0]", "guest": "Re on 1 of 8 Ti sites", "cell": "Ti7ReN8", "series": ["The ideal strength of rock-salt TiN in tension along [1 0 0], with a guest on 1 of 8 Ti sites", "The ideal strength of rock-salt TiN in tension along [1 0 0], by its share of Re on Ti sites"], "definition": "The crystal is stretched along [1 0 0], which is z, with its atoms and the other five stresses relaxed. The x axis is along [0 1 0]. The guests form an ordered, neutral superlattice, whether or not so much would dissolve. Its planes of guests can set the peak, so a random solution's strength may be quite different. The ideal strength is the first peak of the true stress against the engineering strain, along a path that keeps the cell's periodicity and the symmetry that the load leaves. It is an upper bound for a crystal with no defects, and real ones usually fail far below it.", "method": "r²SCAN, PBEsol and RPBE each relaxed the crystal and followed its own path, in VASP 6.6.1 (a patched build), in a cell of 16 atoms with 729 k-points and Methfessel–Paxton smearing of 0.2 eV. All values are from plane waves to 600 eV and the PAW datasets Ti_sv_GW, Re_sv_GW and N_GW_new (but Re_pv in PBEsol). Stresses were corrected for the basis's Pulay stress. An optimiser of ours relaxed whatever the load's symmetry leaves free, until what was left should change the stress by about 1% or 0.02 GPa, though a point, even the peak, can be some 6% high where the crystal is about to give way. The highest point was then nudged, within that symmetry, and relaxed again more tightly. A fall of under 2% or 0.12 GPa isn't counted as a peak. The peak is the highest calculated point, so its strain can be off by half a step, and its stress can be about 2% low. The runs had no spin, and at the highest stress a start from parallel moments found no lower state. With no load, the cell was also relaxed from a shake, which lowered it by 0.04 eV and was kept. The pure host that it's compared with was followed in the same supercell, with only the symmetry of the guest's site, so that it too can give way by a soft phonon that those allow. The pure host's path, on its own usual k-mesh, was tested near its highest stress, and further back if it was unstable there. The test took the phonons by finite displacements (Phonopy), at the 16 wavevectors of a supercell of 32 atoms with 216 k-points, and long waves in every direction from the elastic constants under that stress. It misses instabilities at other wavevectors, and any that has healed by that strain. Wavevectors are in the conventional cell's reciprocal vectors. There is no spin–orbit coupling, zero-point motion or temperature.", "known_errors": "Values of this sort haven't been checked against measurements. In a sample of cases, a finer k-mesh with less smearing moved most peaks by under 1%, but several metals' by up to 7%. Where a curve pauses, the mesh can also decide whether that pause counts as the first peak, and so change the value severalfold. Single points in a second code, our DFT code, on the same structures gave most peak stresses within 2%, and all over 1 GPa within 6%. A metal's first slope is less certain than its peak. In tests of a metal with a guest, the finer mesh moved changes from the pure host of under 20% by up to 2 percentage points, so a smaller change means little.", "doubts": ["Some of these results are doubtful; see the notes after them."], "peak_stress_GPa": {"r2SCAN": 25.1, "PBEsol": 26.9, "RPBE": 19.9}, "agreement": "The methods span 7 GPa, or 29% of their mean size.", "strain_at_the_peak_percent": {"r2SCAN": 9.4, "PBEsol": 9.6, "RPBE": 8.5}, "how_the_path_ends": {"r2SCAN and PBEsol": "The stress passes through a smooth peak. Followed on to a strain of 15.6%, it didn't climb clearly higher.", "RPBE": "The stress passes through a smooth peak. Followed on to a strain of 15.0%, it didn't climb clearly higher."}, "earlier_instability": "Whether a distortion that the path forbids sets in earlier wasn't tested. In r²SCAN, in the pure host, the path becomes unstable at about 7.6% strain and 28.1 GPa, which is 83% of its highest stress of 34.1 in its own cell, by a soft phonon at q = (0.5, 0, -0.5). So the guest's cell may not reach its peak either.", "pure_host_peak_stress_on_the_same_k_points_GPa": {"r2SCAN": 34.0, "PBEsol": 35.5, "RPBE": 28.3}, "change_from_the_pure_host_percent": {"r2SCAN": -26.2, "PBEsol": -24.4, "RPBE": -29.8}, "agreement_on_the_change": "The methods agree on the sign. They span 5.4 percentage points, or 20% of their mean size.", "unstrained_crystal": {"space_group": "P1 (1)", "conventional_cell_to_which_the_indices_refer_as_a_mean_over_the_supercell": {"r2SCAN": {"a_ang": 4.237, "alpha": 89.8, "beta": 89.79, "gamma": 90.2}, "PBEsol": {"a_ang": 4.212, "alpha": 89.88, "beta": 89.88, "gamma": 90.12}, "RPBE": {"a_ang": 4.278, "alpha": 89.83, "beta": 89.83, "gamma": 90.17}}, "volume_that_the_guest_adds_good_to_about_1_r2SCAN_ang3": 0.6, "structure_r2SCAN": {"cell_ang": [[4.252, 4.237, 0.0], [-4.237, 0.0, 4.252], [-0.015, -4.237, 4.222]], "atoms_ang": ["N 2.139 2.103 2.128", "Ti 2.165 -0.015 2.154", "N 0.008 -2.044 4.243", "Ti 0.013 2.118 2.121", "N -2.128 -0.012 4.250", "Ti -2.080 -2.168 4.246", "N 0.016 -0.019 6.274", "Ti 2.123 2.118 0.003", "N 0.008 -0.011 2.105", "Ti 0.004 -2.168 2.154", "N 2.042 -0.019 4.243", "Ti -2.122 -0.009 2.121", "N 0.016 2.125 4.250", "Ti -0.015 0.012 4.218", "N -2.117 -2.131 6.362", "Re -0.077 0.075 -0.082"]}}, "path_r2SCAN": {"columns": ["strain_percent", "stress_GPa", "energy_meV_per_atom", "volume_change_percent", "strain_along_x_percent", "strain_along_y_percent", "the_Re–N_bond_that_stretches_most_ang"], "rows": ["0.0 | 0.0 | 0.0 | 0.0 | 0.0 | 0.0 | 2.19", "1.0 | 4.71 | 1.5 | 0.6 | -0.2 | -0.2 | 2.227", "2.5 | 10.8 | 8.5 | 1.4 | -0.5 | -0.5 | 2.276", "5.0 | 18.8 | 30.6 | 2.9 | -1.0 | -1.0 | 2.355", "7.5 | 24.1 | 62.1 | 4.6 | -1.4 | -1.4 | 2.442", "8.8 | 25.0 | 79.8 | 5.4 | -1.6 | -1.6 | 2.516", "9.4 | 25.1 | 89.6 | 5.8 | -1.7 | -1.7 | 2.567", "10.0 | 25.1 | 97.9 | 6.2 | -1.7 | -1.7 | 2.587", "10.6 | 24.5 | 106.8 | 6.6 | -1.8 | -1.8 | 2.669", "11.2 | 23.9 | 115.4 | 7.0 | -1.9 | -1.9 | 2.72", "12.5 | 22.5 | 132.0 | 7.9 | -2.1 | -2.1 | 2.827"]}, "path_PBEsol_strain_percent_and_stress_GPa": "0.0 -0.01; 1.0 4.93; 2.5 11.6; 5.0 20.0; 7.5 25.4; 8.8 26.6; 9.6 26.9; 10.0 26.7; 10.6 26.3; 11.2 25.6; 12.5 24.0", "path_RPBE_strain_percent_and_stress_GPa": "0.0 0.0; 1.0 3.88; 2.5 9.16; 5.0 15.8; 6.2 18.0; 7.5 19.5; 8.5 19.9; 9.3 19.7; 10.0 19.1; 12.5 16.7", "at_the_highest_stress_r2SCAN": {"space_group": "P1 (1)", "stresses_xx_yy_zz_yz_xz_xy_GPa_tension_positive": [0.01, -0.01, 25.1, 0.01, 0.0, 0.0], "bonds_in_the_cell_with_their_lengths_unstrained_and_here_ang": ["1 Re–N: 2.19 to 2.57", "2 Ti–N: 2.10 to 2.43", "1 Ti–N: 2.13 to 2.43", "1 Ti–N: 2.12 to 2.41", "2 Ti–N: 2.16 to 2.41", "1 Ti–N: 2.06 to 2.29", "2 Ti–N: 2.09 to 2.23", "17 more sets", "2 Ti–N: 2.13 to 2.08", "2 Re–N: 2.19 to 2.13", "4 Ti–N: 2.16 to 2.10"], "structure": {"cell_ang": [[4.175, 4.16, 0.0], [-4.167, 0.006, 4.64], [-0.008, -4.167, 4.635]], "atoms_ang": ["N 2.089 2.076 2.363", "Ti 2.094 -0.007 2.418", "N 0.001 -2.056 4.646", "Ti 0.006 2.092 2.441", "N -2.072 -0.004 4.644", "Ti -2.065 -2.107 4.587", "N 0.001 -0.004 6.833", "Ti 2.084 2.083 -0.063", "N -0.001 -0.002 2.294", "Ti -0.003 -2.097 2.419", "N 2.052 -0.011 4.646", "Ti -2.095 -0.001 2.442", "N 0.008 2.068 4.644", "Ti 0.001 -0.004 4.545", "N -2.086 -2.085 6.993", "Re -0.018 0.013 -0.272"]}}, "notes_on_the_results": {"doubts": ["The guest's cell distorts with no load, and only one of that distortion's orientations to the load was followed.", "The pure host kept the undistorted site's symmetry, so part of the change may be from a soft phonon that only the guest's cell could take up."]}, "run_times": ["r²SCAN relaxation of the crystal, in VASP, 2 runs (2 atoms): 29 to 165 s each on 16 vCPUs (AMD EPYC).", "r²SCAN relaxations of the crystal with its guest, in VASP (16 atoms): 7,369 s on 32 vCPUs (Intel Xeon).", "r²SCAN relaxations along the path, in VASP, 18 runs (16 atoms): 751 to 9,490 s each on 32 vCPUs (AMD EPYC, Intel Xeon).", "r²SCAN relaxations along the path, in VASP (2 atoms): 440 s on 16 vCPUs (AMD EPYC).", "r²SCAN phonons and stiffness of the unstrained crystal, in VASP (32 atoms): 1,745 s on 32 vCPUs (AMD EPYC).", "r²SCAN phonons and stiffness of the strained crystal, in VASP, 3 runs (32 atoms): 2,077 to 3,383 s each on 32 vCPUs (AMD EPYC, Intel Xeon).", "r²SCAN relaxation of the crystal, in VASP (16 atoms): 122 s on 32 vCPUs (AMD EPYC).", "r²SCAN single point at the peak, and a trial of moments, in VASP (16 atoms): 4,227 s on 32 vCPUs (AMD EPYC).", "PBEsol relaxation of the crystal, in VASP, 2 runs (16 atoms): 198 to 2,750 s each on 32 vCPUs (AMD EPYC).", "PBEsol relaxations along the path, in VASP, 16 runs (16 atoms): 1,210 to 3,950 s each on 32 vCPUs (AMD EPYC, Intel Xeon).", "RPBE relaxation of the crystal, in VASP, 2 runs (16 atoms): 113 to 3,563 s each on 32 vCPUs (AMD EPYC).", "RPBE relaxations along the path, in VASP, 12 runs (16 atoms): 800 to 3,449 s each on 32 vCPUs (AMD EPYC, Intel Xeon)."]}